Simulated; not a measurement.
{"formula": "Cu2InGa2", "space_group": "P6_3/mmc", "property": "orbital make-up of the electronic states", "method": {"name": "r²SCAN, with Löwdin's projections of the states", "program": "our DFT code", "known_error": "In our tests on 61 crystals, our DFT code and VASP agreed within 0.05 eV on a centre and 1 point on a share nine times in ten, but another choice of orbitals often changes a share by 10 to 60% of itself, and typically moves a centre by 0.1 eV, or by 0.3 for an early metal's d and 0.7 for a metal's p."}, "notes": ["Our DFT code projects the states on free atoms' orbitals, made orthogonal by Löwdin's method, and our own script averages over energy, so counts and shares are approximate.", "A shell's centre is the mean energy of the middle 80% of its filled states, over all its element's atoms, and its marks are the means around their 10% and 90% points. Its count includes its share of the bonds, so a formally empty shell has one too.", "Energies are from the Fermi level, and states are counted down to −12 eV, or −17 for In 5s, In 5p, Ga 4s and Ga 4p. A shell may have gaps between its marks, so its centre is a mean and needn't be a level. Weight in a distant band can pull a mark far out, and the centre too.", "Densities of states are of both spins, and are converged to about 5%, except beside narrow peaks and in dips. Those at the Fermi level are averaged over about 0.1 eV, so beside a steep edge they take in its tail.", "The rest of the states lies in shells that aren't named, such as most elements' outer s, or in no orbital, as between the atoms. Most metals' empty p shells aren't projected on, so their neighbours' counts and shares take in part of that weight.", "These states are calculated without spin–orbit coupling, which would split In 5p."], "values": {"filled_shells": {"Cu 3d": {"electrons_per_atom": 9.7, "centre_eV": -3.55, "lower_mark_eV": -4.4, "upper_mark_eV": -2.7}, "In 5s": {"electrons_per_atom": 1.3, "centre_eV": -5.29, "lower_mark_eV": -8.5, "upper_mark_eV": -1.0}, "In 5p": {"electrons_per_atom": 2.1, "centre_eV": -3.35, "lower_mark_eV": -7.9, "upper_mark_eV": -0.5}, "Ga 4s": {"electrons_per_atom": 1.2, "centre_eV": -6.11, "lower_mark_eV": -9.5, "upper_mark_eV": -1.4}, "Ga 4p": {"electrons_per_atom": 2.2, "centre_eV": -3.45, "lower_mark_eV": -7.9, "upper_mark_eV": -0.5}}, "states_at_the_fermi_level_per_eV_per_atom": 0.36, "mean_states_per_eV_per_atom_in_ranges_from_the_fermi_level": {"−1.5 to 0 eV": 0.4, "−0.3 to 0 eV": 0.37, "0 to 0.3 eV": 0.32, "0 to 1.5 eV": 0.26}, "shares_at_the_fermi_level_percent": {"Ga 4p": 49, "In 5p": 19, "Cu 3d": 10, "Ga 4s": 8, "In 5s": 5, "the rest": 9}, "states_at_the_fermi_level_per_eV_per_atom_of_its_element": {"Cu 3d": 0.088, "In 5s": 0.099, "In 5p": 0.34, "Ga 4s": 0.073, "Ga 4p": 0.44}}, "structure": {"cell": {"a": 4.032, "c": 12.079}, "sites": [["Cu", "4f", "1/3", "2/3", 0.1432], ["In", "2b", 0, 0, 0.25], ["Ga", "4f", "1/3", "2/3", 0.562]], "relaxed_in": "r²SCAN", "starting_structure": "a guess, made by putting other elements into another crystal's structure, and relaxing or resizing it with learned potentials"}, "ground_state": {"method": "r²SCAN", "program": "our DFT code", "energy_above_hull_meV_per_atom": 62, "magnetic_order": "none"}, "notes_on_the_results": {"notes": ["Within 1.5 eV of the Fermi level the density of states, per eV and atom and averaged over about 0.1 eV, is highest (0.44) at −0.65 eV. Within 1.5 eV of the Fermi level it is lowest (0.23) at +0.85 eV."]}, "run_times": {"this_property": ["Our DFT code, r²SCAN single point with density of states (10 atoms, 300 k-points, 2,166-point k-mesh for the density of states): 13 s on 16 vCPUs (AMD EPYC)."]}}